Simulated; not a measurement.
{"property": "how strain changes a point defect's energies", "host": "silicon", "formula": "Si", "defect": "an interstitial C paired with an interstitial H", "symbol": "C_i–H_i", "method": "Plane-wave PAW DFT, in a supercell of 256 sites with one k-point away from Γ, Gaussian smearing of 0.01 eV and no symmetry, at 0 K and without vibrations, dispersion or spin–orbit coupling. Each charge starts from its own lowest site, structure and spin, which a search of many sites, rebonded shapes and random moves had found in r²SCAN and HSE06, without strain and with an older build. HSE06 relaxed the atoms to 0.005 eV/Å without strain, and to 0.01 at each strain of the series. DD-r²SCAN and r²SCAN each moved the atoms again, without strain. Each method has its own lattice and elastic constants, and its cutoff's middle is 510 eV in HSE06, 570 eV in DD-r²SCAN and 570 eV in r²SCAN. DD-r²SCAN is a dielectric-dependent global hybrid on r²SCAN, whose 8.5% of exact exchange is the inverse of r²SCAN's optical permittivity. G₀W₀ gives only the slope of the host's gap, on r²SCAN's orbitals and lattice and among 6×6×6 k-points, and warned that its gap or screening isn't converged. Each relaxed cell was searched for lower electronic states, with an open shell's net spin held. A strained one starts from the unstrained structure and magnetic order, so another form may come lower under strain. Dipoles come from the stress less the perfect supercell's, averaged over the defect's own symmetry. Charged formation energies have Kumagai and Oba's correction, with r²SCAN's static permittivity and its slope in the strain. Their dipoles take the band edge's own slope, in place of the program's estimated offset.", "known_error": "Against measurements, and as a share of their mean size, HSE06 missed the volumes of 12 dopants in Si, Ge, GaAs and diamond by 20% on average, the pressure shifts of 16 levels in Si, Ge, GaAs and InP by 19%, and the traceless dipoles of 6 defects in Si and diamond by 26%, with every clear sign right. Most of those levels' shifts are largely the band's own. No other host was checked, and so no oxide or nitride.", "definitions": "Strain and stress are positive in tension. The conventional cell's a lies along x and its b in the plane of x and y, and tensors are listed as xx, yy, zz, yz, xz and xy. The elastic dipole is minus the formation energy's slope in the strain, with the atoms' chemical potentials fixed. The relaxation volume is that energy's slope in the pressure, where 1 Å³ is 6.24 meV/GPa. It's the crystal's change of volume at a fixed number of sites. An atom's listed neighbours are only its nearest, and may leave out bonds that are over about a tenth longer. A charged defect's values depend on where its electrons go, and have the Fermi level tied to the valence band's top unless they name the conduction band. Where a strain splits either edge, dipoles and slopes take its mean, while the series takes the highest valence state and the lowest conduction one. Under biaxial strain the crystal is a film on the named plane with a free face, and under uniaxial stress a bar along the named direction with free sides, both by linear elasticity. Slopes are for the printed orientation under each equivalent plane or direction. The series takes at each sign the one that lowers the energy most, as if the defect could turn. Each charge is oriented and turned by itself, so the difference of two charges' printed slopes needn't be a level's.", "notes": [], "host_crystal": {"space_group": "Fd-3m", "a_b_c_Å": {"HSE06": [5.439, 5.439, 5.439], "DD-r²SCAN": [5.438, 5.438, 5.438], "r²SCAN": [5.444, 5.444, 5.444]}, "volume_per_atom_Å3": {"HSE06": 20.11, "DD-r²SCAN": 20.1, "r²SCAN": 20.17}, "bulk_modulus_GPa": {"HSE06": 98, "DD-r²SCAN": 99, "r²SCAN": 97}, "elastic_constants_in_HSE06_GPa": {"C11": 169, "C12": 63, "C44": 81}, "band_gap_eV": {"HSE06": 1.14, "DD-r²SCAN": 1.13, "r²SCAN": 0.77}, "gap_under_pressure_meV_per_GPa": {"HSE06": -17.8, "DD-r²SCAN": -17.0, "r²SCAN": -17.7, "G₀W₀": -15.4}, "dipole_to_add_per_unit_charge_for_the_conduction_band_in_HSE06_eV": [-1.7, -1.7, -1.7, 0.0, 0.0, 0.0]}, "states": [{"charge": 1, "net_spin_μB": 0, "structure_in_HSE06": {"point_group_within_0.04_Å": "m", "in_words": "One C lies between the sites, with 1 H at 1.10 Å and 3 Si at 1.80 to 1.92 Å. One H lies between the sites, with 1 C at 1.10 Å. One Si has 1 C at 1.80 Å and 2 Si at 2.28 Å, and lies 0.72 Å from a site of Si, which in the perfect crystal has 4 neighbours at a mean 2.35 Å. The host's other largest moves are Si by 0.37 Å.", "nearest_atoms_Å": ["Si -0.41 -0.40 1.20", "C -0.18 -0.19 -0.57", "H 0.59 0.59 -0.63", "Si -1.72 0.82 -1.13", "Si 0.83 -1.72 -1.13", "Si 1.06 1.06 2.15", "Si -1.91 -1.91 2.01"]}, "elastic_dipole_eV": {"HSE06": [2.2, 2.2, 15.4, 0.8, 0.8, 4.8], "DD-r²SCAN": [2.4, 2.4, 15.9, 0.7, 0.7, 4.8], "r²SCAN": [2.4, 2.4, 15.6, 0.7, 0.7, 4.7]}, "relaxation_volume_Å3": {"HSE06": 10.8, "DD-r²SCAN": 11.1, "r²SCAN": 11.2}, "relaxation_volume_with_the_Fermi_level_at_the_conduction_band_Å3": {"HSE06": 8.0, "DD-r²SCAN": 8.4, "r²SCAN": 8.4}, "slopes_of_the_formation_energy": {"meV_per_%_of_biaxial_strain": {"(0 0 1)": {"HSE06": 70, "DD-r²SCAN": 69, "r²SCAN": 67}, "(0 1 0), (1 0 0)": {"HSE06": -160, "DD-r²SCAN": -165, "r²SCAN": -163}}, "meV_per_%_of_strain_under_uniaxial_stress": {"[1 1 0]": {"HSE06": -18, "DD-r²SCAN": -19, "r²SCAN": -19}, "[1 -1 0]": {"HSE06": 84, "DD-r²SCAN": 83, "r²SCAN": 82}, "[1 0 -1], [0 1 -1]": {"HSE06": -67, "DD-r²SCAN": -69, "r²SCAN": -69}, "[0 1 1], [1 0 1]": {"HSE06": -83, "DD-r²SCAN": -85, "r²SCAN": -84}}}}, {"charge": 0, "net_spin_μB": 1, "structure_in_HSE06": {"point_group_within_0.04_Å": "1", "in_words": "One C lies between the sites, with 1 H at 1.10 Å and 3 Si at 1.84 to 1.91 Å. One H lies between the sites, with 1 C at 1.10 Å. One Si has 1 C at 1.84 Å and 2 Si at 2.28 Å, and lies 0.81 Å from a site of Si, which in the perfect crystal has 4 neighbours at a mean 2.35 Å. The host's other largest moves are Si by 0.35 Å and Si by 0.32 Å. The largest moments, in μB, are 0.36 on Si.", "nearest_atoms_Å": ["Si -0.56 -0.24 1.20", "C -0.11 -0.27 -0.58", "H 0.67 0.51 -0.62", "Si 0.90 -1.77 -1.12", "Si -1.60 0.75 -1.18", "Si 1.13 0.98 2.13", "Si -1.80 -1.97 2.01"]}, "elastic_dipole_eV": {"HSE06": [0.5, 1.0, 15.2, 0.5, 0.4, 4.8], "DD-r²SCAN": [0.7, 1.2, 15.7, 0.5, 0.3, 4.7], "r²SCAN": [0.6, 1.1, 15.4, 0.5, 0.2, 4.6]}, "relaxation_volume_Å3": {"HSE06": 9.1, "DD-r²SCAN": 9.5, "r²SCAN": 9.5}, "slopes_of_the_formation_energy": {"meV_per_%_of_biaxial_strain": {"(0 0 1)": {"HSE06": 98, "DD-r²SCAN": 97, "r²SCAN": 95}, "(0 1 0)": {"HSE06": -150, "DD-r²SCAN": -155, "r²SCAN": -152}, "(1 0 0)": {"HSE06": -159, "DD-r²SCAN": -164, "r²SCAN": -161}}, "meV_per_%_of_strain_under_uniaxial_stress": {"[1 1 0]": {"HSE06": -5, "DD-r²SCAN": -4, "r²SCAN": -4}, "[1 -1 0]": {"HSE06": 97, "DD-r²SCAN": 95, "r²SCAN": 94}, "[1 0 -1]": {"HSE06": -65, "DD-r²SCAN": -69, "r²SCAN": -69}, "[0 1 1]": {"HSE06": -79, "DD-r²SCAN": -82, "r²SCAN": -81}, "[1 0 1]": {"HSE06": -74, "DD-r²SCAN": -76, "r²SCAN": -74}, "[0 1 -1]": {"HSE06": -70, "DD-r²SCAN": -72, "r²SCAN": -70}}}}, {"charge": -1, "net_spin_μB": 0, "structure_in_HSE06": {"point_group_within_0.04_Å": "1", "in_words": "One C lies between the sites, with 1 H at 1.10 Å and 3 Si at 1.88 to 1.89 Å. One H lies between the sites, with 1 C at 1.10 Å. One Si has 1 C at 1.88 Å and 2 Si at 2.30 to 2.31 Å, and lies 0.99 Å from a site of Si, which in the perfect crystal has 4 neighbours at a mean 2.35 Å. The host's other largest moves are Si by 0.47 Å, Si by 0.40 Å and Si by 0.31 Å.", "nearest_atoms_Å": ["C 0.57 -0.33 -0.05", "H 0.62 0.44 0.73", "Si -1.19 -0.11 -0.69", "Si 1.08 -1.83 0.97", "Si 1.28 0.65 -1.49", "Si -1.98 -2.03 -1.66", "Si -2.10 0.84 1.20", "Si -0.50 1.79 -2.63"]}, "elastic_dipole_eV": {"HSE06": [13.7, -1.2, -1.7, 4.4, -1.5, 0.6], "DD-r²SCAN": [14.3, -1.0, -1.5, 4.3, -1.3, 0.5], "r²SCAN": [13.9, -1.1, -1.6, 4.2, -1.2, 0.4]}, "relaxation_volume_Å3": {"HSE06": 5.9, "DD-r²SCAN": 6.3, "r²SCAN": 6.2}, "relaxation_volume_with_the_Fermi_level_at_the_conduction_band_Å3": {"HSE06": 8.8, "DD-r²SCAN": 9.0, "r²SCAN": 9.0}, "slopes_of_the_formation_energy": {"meV_per_%_of_biaxial_strain": {"(0 0 1)": {"HSE06": -139, "DD-r²SCAN": -144, "r²SCAN": -139}, "(0 1 0)": {"HSE06": -129, "DD-r²SCAN": -135, "r²SCAN": -131}, "(1 0 0)": {"HSE06": 131, "DD-r²SCAN": 131, "r²SCAN": 128}}, "meV_per_%_of_strain_under_uniaxial_stress": {"[1 1 0]": {"HSE06": -71, "DD-r²SCAN": -73, "r²SCAN": -70}, "[1 -1 0]": {"HSE06": -58, "DD-r²SCAN": -62, "r²SCAN": -60}, "[1 0 -1]": {"HSE06": -76, "DD-r²SCAN": -77, "r²SCAN": -74}, "[0 1 1]": {"HSE06": 14, "DD-r²SCAN": 15, "r²SCAN": 15}, "[1 0 1]": {"HSE06": -45, "DD-r²SCAN": -49, "r²SCAN": -49}, "[0 1 -1]": {"HSE06": 108, "DD-r²SCAN": 107, "r²SCAN": 105}}}}], "levels": [{"transition": "(+1/0)", "above_the_valence_band_eV": {"HSE06": 0.57, "DD-r²SCAN": 0.49, "r²SCAN": 0.3}, "growth_of_its_distance_from_the_valence_band_meV_per_GPa": {"HSE06": -11, "DD-r²SCAN": -10, "r²SCAN": -11}, "growth_of_its_distance_from_the_conduction_band_meV_per_GPa": {"HSE06": -7, "DD-r²SCAN": -7, "r²SCAN": -7}}, {"transition": "(0/-1)", "notes": ["In r²SCAN it lies outside the gap."], "above_the_valence_band_eV": {"HSE06": 1.05, "DD-r²SCAN": 1.05, "r²SCAN": 0.8}, "growth_of_its_distance_from_the_valence_band_meV_per_GPa": {"HSE06": -20, "DD-r²SCAN": -20, "r²SCAN": -21}, "growth_of_its_distance_from_the_conduction_band_meV_per_GPa": {"HSE06": 2, "DD-r²SCAN": 3, "r²SCAN": 3}}], "agreement_of_the_methods": "Each of the defect's volumes and slopes has 3 methods. Of the 31 that aren't close to zero, they agree on every sign, and their range is a median 4% of the largest size. They agree on the order of the charges' volumes.", "series_in_HSE06": {"hydrostatic_pressure": {"volume_change_%": [-1.5, 0.0, 1.5], "pressure_GPa": [1.52, 0.0, -1.42], "band_gap_eV": [1.109, 1.136, 1.162], "charge_+1": {"change_in_formation_energy_meV": [101, 0, -98], "the_same_at_the_conduction_band_meV": [74, 0, -72], "mean_distance_from_C_to_its_1_nearest_H_Å": [1.098, 1.099, 1.099], "mean_distance_from_H_to_its_1_nearest_C_Å": [1.098, 1.099, 1.099]}, "charge_0": {"change_in_formation_energy_meV": [84, 0, -83], "mean_distance_from_C_to_its_1_nearest_H_Å": [1.099, 1.1, 1.1], "mean_distance_from_H_to_its_1_nearest_C_Å": [1.099, 1.1, 1.1]}, "charge_-1": {"change_in_formation_energy_meV": [54, 0, -55], "mean_distance_from_C_to_its_1_nearest_H_Å": [1.101, 1.101, 1.101], "mean_distance_from_H_to_its_1_nearest_C_Å": [1.101, 1.101, 1.101]}, "(+1/0)_above_the_valence_band_eV": [0.552, 0.568, 0.583], "(0/-1)_above_the_valence_band_eV": [1.021, 1.051, 1.079]}, "biaxial_strain_on_(0 0 1)_unless_another_is_named": {"strain_%": [-2.0, -1.0, 0.0, 1.0, 2.0], "stress_GPa": [-3.92, -1.9, 0.0, 1.8, 3.49], "volume_change_per_unit_strain": 1.26, "band_gap_eV": [0.89, 1.015, 1.136, 0.965, 0.8], "rise_of_the_valence_top_beyond_its_mean_slope_meV": [97, 46, 0, 86, 169], "what_spin–orbit_coupling_would_add_to_that_rise_meV": [0, 0, 0, -14, -15], "charge_+1": {"plane": ["(0 0 1)", "(0 0 1)", null, "(0 1 0)", "(0 1 0)"], "change_in_formation_energy_meV": [-56, -27, 0, -77, -160], "the_same_at_the_conduction_band_meV": [-302, -148, 0, -248, -496], "mean_distance_from_C_to_its_1_nearest_H_Å": [1.099, 1.099, 1.099, 1.099, 1.1], "mean_distance_from_H_to_its_1_nearest_C_Å": [1.099, 1.099, 1.099, 1.099, 1.1]}, "charge_0": {"plane": ["(0 0 1)", "(0 0 1)", null, "(1 0 0)", "(1 0 0)"], "change_in_formation_energy_meV": [-214, -102, 0, -161, -325], "mean_distance_from_C_to_its_1_nearest_H_Å": [1.1, 1.1, 1.1, 1.1, 1.1], "mean_distance_from_H_to_its_1_nearest_C_Å": [1.1, 1.1, 1.1, 1.1, 1.1]}, "charge_-1": {"plane": ["(1 0 0)", "(1 0 0)", null, "(0 0 1)", "(0 0 1)"], "change_in_formation_energy_meV": [-384, -183, 0, -228, -462], "mean_distance_from_C_to_its_1_nearest_H_Å": [1.101, 1.101, 1.101, 1.101, 1.101], "mean_distance_from_H_to_its_1_nearest_C_Å": [1.101, 1.101, 1.101, 1.101, 1.101]}, "(+1/0)_above_the_valence_band_eV": [0.411, 0.493, 0.568, 0.484, 0.404], "(0/-1)_above_the_valence_band_eV": [0.88, 0.97, 1.051, 0.984, 0.914], "notes": ["At +1% and +2%, (0/-1) lies in the conduction band, so the charge -1 isn't stable in the gap there, though the supercell holds it."]}, "uniaxial_stress_along_[1 1 0]_unless_another_is_named": {"strain_%": [-1.0, 0.0, 1.0], "stress_GPa": [-1.76, 0.0, 1.7], "volume_change_per_unit_strain": 0.59, "band_gap_eV": [1.027, 1.136, 1.048], "rise_of_the_valence_top_beyond_its_mean_slope_meV": [74, 0, 40], "what_spin–orbit_coupling_would_add_to_that_rise_meV": [-13, 0, -5], "charge_+1": {"direction": ["[1 -1 0]", null, "[0 1 1]"], "change_in_formation_energy_meV": [-12, 0, -49], "the_same_at_the_conduction_band_meV": [-121, 0, -137], "mean_distance_from_C_to_its_1_nearest_H_Å": [1.099, 1.099, 1.099], "mean_distance_from_H_to_its_1_nearest_C_Å": [1.099, 1.099, 1.099]}, "charge_0": {"direction": ["[1 -1 0]", null, "[0 1 1]"], "change_in_formation_energy_meV": [-100, 0, -81], "mean_distance_from_C_to_its_1_nearest_H_Å": [1.1, 1.1, 1.1], "mean_distance_from_H_to_its_1_nearest_C_Å": [1.1, 1.1, 1.1]}, "charge_-1": {"direction": ["[0 1 -1]", null, "[1 0 -1]"], "change_in_formation_energy_meV": [-187, 0, -120], "mean_distance_from_C_to_its_1_nearest_H_Å": [1.101, 1.101, 1.101], "mean_distance_from_H_to_its_1_nearest_C_Å": [1.101, 1.101, 1.101]}, "(+1/0)_above_the_valence_band_eV": [0.481, 0.568, 0.537], "(0/-1)_above_the_valence_band_eV": [0.964, 1.051, 1.012]}}, "run_times": ["HSE06 relaxation and search for lower states of the perfect supercell, in the DFT code (256 atoms): 48 s on one H200.", "HSE06 relaxation and search for lower states, in the DFT code, 3 runs (258 atoms): 51 to 54 s each on one H200.", "HSE06 relaxations and searches for lower states under strain of the perfect supercell, in the DFT code, 7 runs (256 atoms): 78 to 147 s each on one H200.", "HSE06 relaxations and searches for lower states under strain, in the DFT code (258 atoms): 377 s on one H100.", "HSE06 relaxations and searches for lower states under strain, in the DFT code, 2 runs (258 atoms): 351 to 378 s each on one H200.", "HSE06 relaxations and searches for lower states under strain of the perfect supercell, in the DFT code (256 atoms): 84 s on one H100.", "DD-r²SCAN relaxation and search for lower states of the perfect supercell, in the DFT code (256 atoms): 62 s on one H200.", "DD-r²SCAN relaxation and search for lower states, in the DFT code, 3 runs (258 atoms): 63 to 71 s each on one H200.", "r²SCAN relaxation and search for lower states of the perfect supercell, in the DFT code (256 atoms): 229 s on 16 vCPUs (AMD EPYC).", "r²SCAN relaxation and search for lower states, in the DFT code, 3 runs (258 atoms): 198 to 297 s each on 16 vCPUs (AMD EPYC)."]}